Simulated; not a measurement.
{"material": "I-42d CdGeAs₂(100) on P6₃cm YInO₃(11-20)", "family": "junctions of semiconductors and insulators", "design": {"substrate": "YInO3", "film": "CdGeAs2", "fit": 1}, "method": "One abrupt interface between two stoichiometric slabs in vacuum, at 0 K, with the film strained to the substrate. Indices are on the axes of each space group's standard setting. Each crystal was relaxed beforehand in r²SCAN+rVV10 in VASP. The learned potential PET-MAD ranked its faces and endings, and with D3 chose the arrangement, and but for magnetic metals and some other magnets set the film's thinning and inner displacements and each slab's far face, which DFT holds as they are. r²SCAN+rVV10 in our DFT code (PAW, 480 eV, dipole correction) relaxed up to 6 Å on each side of the interface, and the same atoms of each slab alone, for up to three pairs of endings. The values are those of the pair with the highest work of separation less the cost of its two cuts, which is the potential's less what the bare slabs gain in DFT. Band edges are those of the unstrained bulk crystals in HSE06, plus any spin–orbit shift from r²SCAN in VASP, lined up by the atoms' potentials in each slab's middle, and followed to the interface along any field there.", "check_against_measurements": {"summary": "The valence offsets were compared with published measurements on 103 pairs, whatever face was measured, and the conduction offsets on 40, many of them derived from measured gaps. They were 0.91 and 0.93 eV off (root mean square). Half of the valence offsets were within 0.38 eV, but 19 missed by over 1 eV, and the worst by 3.9 eV. Sorted afterwards, those with a face that is said to be made neutral by a partly filled plane, or with a warning of a field, did no better than predicting no change, and those with a gap of over 6 eV were about 1.2 eV off. The work and the dipole are unchecked. About a fifth of the library was added after this comparison: most of its magnets, ordered alloys and semimetals, every crystal of over 24 atoms, and those with Pr, Nd or a noble gas.", "properties": {"valence offset": {"bar": "missed, with a mean error in a change of 0.92 eV, against a bar of 0.35 and 1.76 for predicting no change", "least_change_taken_as_resolved": "0.95 eV"}, "conduction offset": {"bar": "missed, with a mean error in a change of 0.70 eV, against a bar of 0.35 and 1.42 for predicting no change", "least_change_taken_as_resolved": "0.95 eV"}}}, "warnings": ["Only those faces of YInO₃ that have small cells were tried, so it may have one of lower energy.", "Nothing tests how far the two crystals would react in time, or whether this interface could be grown. Other faces, endings or oxygen contents can give very different values."], "caution": "Some of these results are doubtful; see the notes after them.", "substrate": {"formula": "YInO3", "space_group": "P6_3cm", "lattice_lengths_A": [6.275, 6.275, 12.263], "face": "(11-20)", "cells_in_the_ending": 1, "outer_planes_before_relaxing": "In₃O₅, O at 0.4 Å, Y₆O₆ at 1.2 Å, In₃O₅ at 2.2 Å", "on_the_relaxed_bare_face": "each element's outermost atom lies at a depth of 0.0 Å for O, 0.2 Å for In and 1.2 Å for Y", "hse06_gap_eV": 3.57, "r2scan_rvv10_gap_without_spin_orbit_coupling_eV": 2.59, "spin_orbit_coupling_included": true, "bare_ionisation_energy_eV": 6.85, "bare_electron_affinity_eV": 3.27}, "film": {"formula": "CdGeAs2", "space_group": "I-42d", "lattice_lengths_A": [5.96, 5.96, 11.266], "face": "(100)", "cells_in_the_ending": 1, "outer_planes_before_relaxing": "CdGe, As₃ at 1.4 Å, As at 1.7 Å, Cd₂Ge₂ at 3.0 Å (the cut goes through a plane of Cd₂Ge₂, and leaves it partly filled, with CdGe)", "on_the_relaxed_bare_face": "each element's outermost atom lies at a depth of 0.0 Å for Ge, 1.2 Å for Cd and 1.4 Å for As", "note": "The lattice lengths are the unstrained crystal's, and the bare levels the strained film's.", "hse06_gap_eV": 0.45, "r2scan_rvv10_gap_without_spin_orbit_coupling_eV": 0.15, "spin_orbit_coupling_included": true, "bare_ionisation_energy_eV": 4.62, "bare_electron_affinity_eV": 4.16}, "fit": "2 cells of CdGeAs₂(100) on 1 of YInO₃(11-20), with [001] along [1-100], in 133.3 Å² and 308 atoms; the film is strained by +2.9% and −3.5% in the plane and +0.5% along its normal", "values": {"valence_offset_eV": 2.81, "conduction_offset_eV": -0.31, "work_of_separation_J_per_m2": 0.94, "shortest_distance_across_A": 1.82, "interface_dipole_eV": 0.58, "alignment": "straddling (type I), with the lower conduction edge in CdGeAs₂ and the higher valence edge in CdGeAs₂"}, "standard_errors": {}, "definitions": {"valence_offset_eV": "The film's valence edge less the substrate's.", "conduction_offset_eV": "The film's conduction edge less the substrate's.", "work_of_separation_J_per_m2": "The energy to part the interface into two relaxed slabs, with the film still strained.", "shortest_distance_across_A": "The shortest distance between an atom of the substrate and one of the film.", "interface_dipole_eV": "How far joining raises the film's levels against the substrate's, from where a common vacuum level puts them."}, "search": ["the learned potential PET-MAD, with D3's dispersion, relaxed 32 placings of 2 pairs of endings, and has a work of separation of 0.97 J/m² for this one", "YInO₃ ends, before relaxing and in one cell of its face, in In₃O₅, O at 0.4 Å, Y₆O₆ at 1.2 Å, In₃O₅ at 2.2 Å", "CdGeAs₂ ends, before relaxing and in one cell of its face, in CdGe, As₃ at 1.4 Å, As at 1.7 Å, Cd₂Ge₂ at 3.0 Å (the cut goes through a plane of Cd₂Ge₂, and leaves it partly filled, with CdGe)"], "other_endings": ["in the same DFT with CdGeAs₂ ending in As₂, Cd₂Ge₂ at 1.5 Å, As₃ at 2.9 Å (the cut goes through a plane of As₄, and leaves it partly filled, with As₂), which ranks 0.28 J/m² behind: valence offset +2.44 eV, conduction offset −0.68 eV, dipole +0.60 eV and work of separation 0.65 J/m², with a bare ionisation energy of 5.01 eV for CdGeAs₂ and As–O nearest across (its joined cell's furthest atom, of Cd, moved 1.07 Å; less sure, for a rearranged bare slab)"], "bonding": "shortest distance across 1.82 Å (Ge–O, the film's atom first); contacts within 1.17 times their covalent radii and 0.7 Å of both atoms' shortest: Ge–O 2.3 per nm² at 1.82–1.88 Å, Cd–O 1.5 per nm² at 2.29–2.32 Å, As–In 3.0 per nm² at 2.59–3.01 Å", "structure": {"cell_A": [[10.869, 0.0, 0.0], [0.0, 12.263, 0.0], [0.0, 0.0, 57.6]], "symbols": "O O O In In In O O O Y Y Y Y Y Y O O O O O O O O O In In In O O O O O O In In In O O O Y Y Y Y Y Y O O O O O O O O O In In In O O O O O O In In In O O O Y Y Y Y Y Y O O O O O O O O O In In In O O O O O O In In In O O O Y Y Y Y Y Y O O O O O O O O O In In In O O O O O O In In In O O O Y Y Y Y Y Y O O O O O O O O O In In In O O O O O O In In In O O O Y Y Y Y Y Y O O O O O O O O O In In In O O O Cd Ge As As As As Cd Cd Ge Ge As As As As Cd Cd Ge Ge As As As As Cd Cd Ge Ge As As As As Cd Cd Ge Ge As As As As Cd Cd Ge Ge As As As As Cd Cd Ge Ge As As As As Cd Cd Ge Ge As As As As Cd Ge Cd Ge As As As As Cd Cd Ge Ge As As As As Cd Cd Ge Ge As As As As Cd Cd Ge Ge As As As As Cd Cd Ge Ge As As As As Cd Cd Ge Ge As As As As Cd Cd Ge Ge As As As As Cd Cd Ge Ge As As As As Cd Ge", "substrate_atoms": 180, "positions_from_the_learned_potential_A": [[0.0, 7.45, 7.29], [7.38, 11.36, 7.44], [3.5, 11.36, 7.44], [0.0, 9.47, 7.55], [7.25, 9.35, 7.55], [3.63, 9.35, 7.55], [7.14, 7.33, 7.47], [3.74, 7.34, 7.47], [0.0, 11.48, 7.59], [5.44, 12.05, 8.6], [5.44, 6.12, 8.52], [1.85, 0.36, 8.55], [9.1, 6.65, 8.56], [9.02, 0.36, 8.55], [1.78, 6.65, 8.56], [5.44, 3.82, 8.5], [5.44, 9.69, 8.6], [1.82, 2.72, 8.47], [9.07, 9.06, 8.6], [9.05, 2.72, 8.47], [1.81, 9.06, 8.6], [0.0, 5.35, 9.27], [3.85, 1.12, 9.42], [7.02, 1.12, 9.42], [3.62, 3.26, 9.37], [7.25, 3.26, 9.37], [0.0, 3.21, 9.37], [3.39, 5.39, 9.55], [7.48, 5.39, 9.55], [0.0, 1.06, 9.69], [5.44, 7.25, 10.41], [2.0, 11.48, 10.5], [8.87, 11.48, 10.5], [5.44, 9.35, 10.66], [1.82, 9.41, 10.65], [9.05, 9.41, 10.65], [1.63, 7.3, 10.68], [9.24, 7.3, 10.68], [5.44, 11.43, 10.79], [0.0, 12.23, 11.62], [0.0, 6.01, 11.61], [7.24, 0.44, 11.61], [3.61, 6.46, 11.61], [3.63, 0.44, 11.61], [7.26, 6.46, 11.61], [0.0, 3.62, 11.55], [0.0, 9.81, 11.63], [7.25, 2.94, 11.56], [3.62, 9.0, 11.63], [3.62, 2.94, 11.56], [7.25, 9.0, 11.63], [5.43, 5.33, 12.47], [9.21, 1.15, 12.56], [1.66, 1.15, 12.56], [9.06, 3.25, 12.65], [1.81, 3.25, 12.65], [5.43, 3.25, 12.65], [8.9, 5.33, 12.74], [1.97, 5.33, 12.74], [5.43, 1.15, 12.83], [0.0, 7.28, 13.52], [7.4, 11.46, 13.61], [3.46, 11.46, 13.61], [0.0, 9.38, 13.7], [7.25, 9.38, 13.7], [3.62, 9.38, 13.7], [7.1, 7.28, 13.78], [3.77, 7.28, 13.78], [0.0, 11.46, 13.88], [5.43, 12.2, 14.74], [5.43, 6.07, 14.74], [1.81, 0.37, 14.74], [9.06, 6.51, 14.74], [9.06, 0.37, 14.74], [1.81, 6.51, 14.74], [5.43, 3.65, 14.74], [5.43, 9.78, 14.74], [1.81, 2.91, 14.74], [9.06, 9.04, 14.74], [9.06, 2.91, 14.74], [1.81, 9.04, 14.74], [0.0, 5.33, 15.61], [3.77, 1.15, 15.7], [7.1, 1.15, 15.7], [3.62, 3.25, 15.79], [7.25, 3.25, 15.79], [0.0, 3.25, 15.79], [3.46, 5.33, 15.88], [7.4, 5.33, 15.88], [0.0, 1.15, 15.96], [5.43, 7.28, 16.66], [1.97, 11.46, 16.74], [8.9, 11.46, 16.74], [5.43, 9.38, 16.83], [1.81, 9.38, 16.83], [9.06, 9.38, 16.83], [1.66, 7.28, 16.92], [9.21, 7.28, 16.92], [5.43, 11.46, 17.02], [0.0, 12.2, 17.88], [0.0, 6.07, 17.88], [7.25, 0.37, 17.88], [3.62, 6.51, 17.88], [3.62, 0.37, 17.88], [7.25, 6.51, 17.88], [0.0, 3.65, 17.88], [0.0, 9.78, 17.88], [7.25, 2.91, 17.88], [3.62, 9.04, 17.88], [3.62, 2.91, 17.88], [7.25, 9.04, 17.88], [5.43, 5.33, 18.74], [9.21, 1.15, 18.84], [1.66, 1.15, 18.84], [9.06, 3.25, 18.93], [1.81, 3.25, 18.93], [5.43, 3.25, 18.93], [8.9, 5.33, 19.02], [1.97, 5.33, 19.02], [5.43, 1.15, 19.1], [0.0, 7.28, 19.8], [7.4, 11.46, 19.88], [3.46, 11.46, 19.88], [0.0, 9.38, 19.97], [7.25, 9.38, 19.97], [3.62, 9.38, 19.97], [7.11, 7.28, 20.06], [3.77, 7.28, 20.05], [10.86, 11.46, 20.15], [5.42, 12.17, 20.97], [5.42, 6.06, 20.96], [1.81, 0.37, 20.97], [9.07, 6.53, 20.96], [9.04, 0.37, 20.95], [1.83, 6.54, 20.97], [5.4, 3.64, 21.03], [5.43, 9.79, 21.03], [1.78, 2.92, 21.05], [9.06, 9.01, 21.04], [9.03, 2.94, 21.04], [1.81, 9.04, 21.03], [0.04, 5.28, 21.87], [3.78, 1.19, 21.99], [7.07, 1.2, 21.92], [3.59, 3.28, 22.1], [7.21, 3.29, 22.09], [10.83, 3.2, 22.13], [3.47, 5.35, 22.22], [7.41, 5.35, 22.14], [10.86, 1.12, 22.18], [5.39, 7.27, 22.79], [2.03, 11.49, 22.96], [8.79, 11.48, 22.94], [5.41, 9.42, 23.17], [1.79, 9.4, 23.17], [9.08, 9.37, 23.16], [1.62, 7.26, 23.17], [9.32, 7.2, 23.25], [5.41, 11.54, 23.29], [10.78, 12.16, 24.0], [0.1, 5.97, 23.94], [7.26, 0.45, 23.94], [3.63, 6.68, 24.09], [3.57, 0.37, 24.02], [7.23, 6.72, 23.91], [10.67, 3.66, 24.28], [10.86, 9.89, 24.05], [6.99, 2.86, 24.18], [3.61, 8.96, 24.07], [3.61, 2.84, 24.21], [7.25, 8.97, 24.0], [5.54, 6.33, 25.34], [9.16, 1.16, 24.89], [1.58, 1.01, 25.04], [8.85, 3.14, 25.43], [1.75, 3.16, 25.36], [5.3, 3.18, 25.43], [7.95, 5.12, 25.57], [1.99, 5.27, 25.15], [5.41, 1.02, 25.56], [9.09, 3.29, 49.03], [2.54, 2.49, 50.31], [4.33, 2.38, 48.72], [2.6, 4.18, 48.51], [7.52, 5.23, 48.81], [10.75, 1.44, 48.5], [3.69, 6.41, 47.17], [6.48, 3.4, 47.17], [9.06, 6.21, 47.2], [0.92, 3.15, 47.03], [10.41, 4.74, 45.78], [7.69, 1.5, 45.69], [2.26, 1.82, 45.55], [4.96, 4.77, 45.48], [9.04, 3.2, 44.14], [0.89, 6.3, 44.14], [3.6, 3.22, 44.13], [6.32, 6.28, 44.13], [4.96, 1.68, 42.81], [2.23, 4.57, 42.64], [7.7, 4.93, 42.64], [10.4, 1.68, 42.46], [3.6, 6.27, 41.14], [6.32, 3.23, 41.15], [9.04, 6.28, 41.13], [0.88, 3.21, 41.13], [10.4, 4.75, 39.81], [7.66, 1.5, 39.64], [2.26, 1.86, 39.65], [4.96, 4.75, 39.46], [9.04, 3.2, 38.15], [0.89, 6.3, 38.15], [3.6, 3.22, 38.14], [6.32, 6.28, 38.14], [4.96, 1.68, 36.81], [2.23, 4.57, 36.65], [7.7, 4.93, 36.65], [10.4, 1.68, 36.46], [3.6, 6.27, 35.15], [6.32, 3.23, 35.15], [9.04, 6.28, 35.14], [0.88, 3.21, 35.14], [10.4, 4.75, 33.82], [7.66, 1.5, 33.65], [2.26, 1.86, 33.65], [4.96, 4.75, 33.47], [9.04, 3.2, 32.16], [0.89, 6.3, 32.16], [3.6, 3.22, 32.14], [6.32, 6.28, 32.14], [4.91, 1.62, 30.83], [2.26, 4.65, 30.69], [7.76, 5.0, 30.7], [10.4, 1.67, 30.56], [3.5, 6.46, 29.13], [6.44, 3.17, 29.41], [9.03, 6.36, 29.1], [0.85, 3.25, 29.28], [10.22, 4.55, 27.83], [7.81, 1.61, 27.77], [2.54, 2.36, 27.84], [4.96, 4.41, 27.68], [1.16, 0.28, 27.17], [6.01, 0.2, 27.07], [9.09, 9.42, 49.03], [2.54, 8.62, 50.31], [4.33, 8.51, 48.72], [2.6, 10.31, 48.51], [7.52, 11.37, 48.81], [10.75, 7.57, 48.5], [3.69, 0.28, 47.17], [6.48, 9.53, 47.17], [9.06, 0.08, 47.2], [0.92, 9.28, 47.03], [10.41, 10.87, 45.78], [7.69, 7.63, 45.69], [2.26, 7.95, 45.55], [4.96, 10.9, 45.48], [9.04, 9.34, 44.14], [0.89, 0.16, 44.14], [3.6, 9.35, 44.13], [6.32, 0.15, 44.13], [4.96, 7.82, 42.81], [2.23, 10.7, 42.64], [7.7, 11.06, 42.64], [10.4, 7.82, 42.46], [3.6, 0.14, 41.14], [6.32, 9.36, 41.15], [9.04, 0.15, 41.13], [0.88, 9.35, 41.13], [10.4, 10.88, 39.81], [7.66, 7.64, 39.64], [2.26, 7.99, 39.65], [4.96, 10.88, 39.46], [9.04, 9.34, 38.15], [0.89, 0.16, 38.15], [3.6, 9.35, 38.14], [6.32, 0.15, 38.14], [4.96, 7.82, 36.81], [2.23, 10.7, 36.65], [7.7, 11.06, 36.65], [10.4, 7.82, 36.46], [3.6, 0.14, 35.15], [6.32, 9.36, 35.15], [9.04, 0.15, 35.14], [0.88, 9.35, 35.14], [10.4, 10.88, 33.82], [7.66, 7.64, 33.65], [2.26, 7.99, 33.65], [4.96, 10.88, 33.47], [9.04, 9.34, 32.16], [0.89, 0.16, 32.16], [3.6, 9.35, 32.14], [6.32, 0.15, 32.14], [5.01, 7.84, 30.79], [2.18, 10.68, 30.66], [7.65, 11.03, 30.61], [10.42, 7.81, 30.48], [3.67, 12.24, 29.13], [6.33, 9.32, 28.96], [9.13, 0.09, 29.19], [0.9, 9.28, 29.08], [10.28, 10.75, 27.71], [7.92, 7.75, 27.47], [2.47, 8.33, 27.5], [4.67, 10.59, 27.26], [1.28, 6.12, 27.11], [6.63, 5.84, 26.71]], "relaxed_positions_A": [[0.0, 7.45, 7.29], [7.38, 11.36, 7.44], [3.5, 11.36, 7.44], [0.0, 9.47, 7.55], [7.25, 9.35, 7.55], [3.63, 9.35, 7.55], [7.14, 7.33, 7.47], [3.74, 7.34, 7.47], [0.0, 11.48, 7.59], [5.44, 12.05, 8.6], [5.44, 6.12, 8.52], [1.85, 0.36, 8.55], [9.1, 6.65, 8.56], [9.02, 0.36, 8.55], [1.78, 6.65, 8.56], [5.44, 3.82, 8.5], [5.44, 9.69, 8.6], [1.82, 2.72, 8.47], [9.07, 9.06, 8.6], [9.05, 2.72, 8.47], [1.81, 9.06, 8.6], [0.0, 5.35, 9.27], [3.85, 1.12, 9.42], [7.02, 1.12, 9.42], [3.62, 3.26, 9.37], [7.25, 3.26, 9.37], [0.0, 3.21, 9.37], [3.39, 5.39, 9.55], [7.48, 5.39, 9.55], [0.0, 1.06, 9.69], [5.44, 7.25, 10.41], [2.0, 11.48, 10.5], [8.87, 11.48, 10.5], [5.44, 9.35, 10.66], [1.82, 9.41, 10.65], [9.05, 9.41, 10.65], [1.63, 7.3, 10.68], [9.24, 7.3, 10.68], [5.44, 11.43, 10.79], [0.0, 12.23, 11.62], [0.0, 6.01, 11.61], [7.24, 0.44, 11.61], [3.61, 6.46, 11.61], [3.63, 0.44, 11.61], [7.26, 6.46, 11.61], [0.0, 3.62, 11.55], [0.0, 9.81, 11.63], [7.25, 2.94, 11.56], [3.62, 9.0, 11.63], [3.62, 2.94, 11.56], [7.25, 9.0, 11.63], [5.43, 5.33, 12.47], [9.21, 1.15, 12.56], [1.66, 1.15, 12.56], [9.06, 3.25, 12.65], [1.81, 3.25, 12.65], [5.43, 3.25, 12.65], [8.9, 5.33, 12.74], [1.97, 5.33, 12.74], [5.43, 1.15, 12.83], [0.0, 7.28, 13.52], [7.4, 11.46, 13.61], [3.46, 11.46, 13.61], [0.0, 9.38, 13.7], [7.25, 9.38, 13.7], [3.62, 9.38, 13.7], [7.1, 7.28, 13.78], [3.77, 7.28, 13.78], [0.0, 11.46, 13.88], [5.43, 12.2, 14.74], [5.43, 6.07, 14.74], [1.81, 0.37, 14.74], [9.06, 6.51, 14.74], [9.06, 0.37, 14.74], [1.81, 6.51, 14.74], [5.43, 3.65, 14.74], [5.43, 9.78, 14.74], [1.81, 2.91, 14.74], [9.06, 9.04, 14.74], [9.06, 2.91, 14.74], [1.81, 9.04, 14.74], [0.0, 5.33, 15.61], [3.77, 1.15, 15.7], [7.1, 1.15, 15.7], [3.62, 3.25, 15.79], [7.25, 3.25, 15.79], [0.0, 3.25, 15.79], [3.46, 5.33, 15.88], [7.4, 5.33, 15.88], [0.0, 1.15, 15.96], [5.43, 7.28, 16.66], [1.97, 11.46, 16.74], [8.9, 11.46, 16.74], [5.43, 9.38, 16.83], [1.81, 9.38, 16.83], [9.06, 9.38, 16.83], [1.66, 7.28, 16.92], [9.21, 7.28, 16.92], [5.43, 11.46, 17.02], [0.0, 12.2, 17.88], [0.0, 6.07, 17.88], [7.25, 0.37, 17.88], [3.62, 6.51, 17.88], [3.62, 0.37, 17.88], [7.25, 6.51, 17.88], [0.0, 3.65, 17.88], [0.0, 9.78, 17.88], [7.25, 2.91, 17.88], [3.62, 9.04, 17.88], [3.62, 2.91, 17.88], [7.25, 9.04, 17.88], [5.43, 5.33, 18.74], [9.21, 1.15, 18.84], [1.66, 1.15, 18.84], [9.06, 3.25, 18.93], [1.81, 3.25, 18.93], [5.43, 3.25, 18.93], [8.9, 5.33, 19.02], [1.97, 5.33, 19.02], [5.43, 1.15, 19.1], [0.0, 7.28, 19.8], [7.4, 11.46, 19.88], [3.46, 11.46, 19.88], [0.0, 9.38, 19.97], [7.25, 9.38, 19.97], [3.62, 9.38, 19.97], [7.11, 7.28, 20.04], [3.76, 7.28, 20.02], [10.86, 11.46, 20.13], [5.42, 12.18, 20.99], [5.42, 6.06, 20.97], [1.81, 0.37, 20.98], [9.07, 6.53, 20.98], [9.04, 0.37, 20.97], [1.83, 6.54, 20.99], [5.41, 3.66, 21.02], [5.43, 9.79, 21.02], [1.78, 2.93, 21.04], [9.06, 9.01, 21.04], [9.03, 2.94, 21.04], [1.81, 9.03, 21.02], [0.03, 5.29, 21.87], [3.77, 1.19, 21.96], [7.08, 1.2, 21.92], [3.59, 3.29, 22.1], [7.21, 3.29, 22.1], [10.82, 3.21, 22.15], [3.47, 5.37, 22.19], [7.41, 5.36, 22.12], [10.86, 1.12, 22.17], [5.39, 7.28, 22.78], [2.04, 11.49, 22.94], [8.79, 11.49, 22.93], [5.4, 9.43, 23.18], [1.8, 9.4, 23.17], [9.08, 9.39, 23.17], [1.61, 7.26, 23.15], [9.31, 7.21, 23.23], [5.41, 11.55, 23.27], [10.79, 12.18, 24.01], [0.1, 5.98, 23.97], [7.26, 0.46, 23.97], [3.62, 6.67, 24.11], [3.57, 0.4, 24.02], [7.22, 6.72, 23.91], [10.68, 3.68, 24.27], [10.86, 9.92, 24.03], [6.98, 2.85, 24.18], [3.6, 8.94, 24.06], [3.61, 2.84, 24.19], [7.24, 8.98, 24.0], [5.53, 6.31, 25.31], [9.18, 1.18, 24.85], [1.59, 1.01, 25.02], [8.86, 3.15, 25.49], [1.75, 3.16, 25.37], [5.3, 3.19, 25.43], [7.95, 5.13, 25.54], [2.0, 5.28, 25.11], [5.37, 1.03, 25.54], [9.08, 3.25, 49.0], [2.53, 2.46, 50.28], [4.32, 2.34, 48.69], [2.59, 4.14, 48.48], [7.51, 5.2, 48.78], [10.74, 1.41, 48.47], [3.68, 6.37, 47.14], [6.47, 3.37, 47.14], [9.06, 6.18, 47.17], [0.91, 3.12, 47.0], [10.41, 4.7, 45.75], [7.68, 1.46, 45.66], [2.25, 1.79, 45.52], [4.96, 4.73, 45.45], [9.03, 3.17, 44.11], [0.88, 6.26, 44.11], [3.6, 3.18, 44.1], [6.31, 6.25, 44.1], [4.95, 1.65, 42.78], [2.22, 4.54, 42.61], [7.69, 4.89, 42.61], [10.39, 1.65, 42.43], [3.6, 6.24, 41.11], [6.32, 3.2, 41.12], [9.03, 6.25, 41.1], [0.88, 3.18, 41.1], [10.39, 4.72, 39.78], [7.66, 1.47, 39.61], [2.26, 1.83, 39.62], [4.96, 4.72, 39.43], [9.03, 3.17, 38.12], [0.88, 6.26, 38.12], [3.6, 3.18, 38.11], [6.31, 6.25, 38.11], [4.95, 1.65, 36.78], [2.22, 4.54, 36.62], [7.69, 4.89, 36.62], [10.39, 1.65, 36.43], [3.6, 6.24, 35.12], [6.32, 3.2, 35.12], [9.03, 6.25, 35.11], [0.88, 3.18, 35.11], [10.39, 4.72, 33.79], [7.66, 1.47, 33.62], [2.26, 1.83, 33.62], [4.96, 4.72, 33.44], [9.03, 3.17, 32.13], [0.88, 6.26, 32.13], [3.6, 3.18, 32.11], [6.31, 6.25, 32.11], [4.91, 1.6, 30.8], [2.25, 4.6, 30.66], [7.78, 5.0, 30.67], [10.38, 1.62, 30.51], [3.5, 6.41, 29.1], [6.48, 3.13, 29.41], [9.02, 6.36, 29.07], [0.83, 3.2, 29.25], [10.2, 4.52, 27.81], [7.79, 1.55, 27.73], [2.55, 2.34, 27.81], [5.02, 4.42, 27.69], [1.21, 0.24, 27.17], [5.95, 0.16, 27.04], [9.08, 9.39, 49.0], [2.53, 8.59, 50.28], [4.32, 8.47, 48.69], [2.59, 10.27, 48.48], [7.51, 11.33, 48.78], [10.74, 7.54, 48.47], [3.68, 0.24, 47.14], [6.47, 9.5, 47.14], [9.06, 0.04, 47.17], [0.91, 9.25, 47.0], [10.41, 10.83, 45.75], [7.68, 7.59, 45.66], [2.25, 7.92, 45.52], [4.96, 10.87, 45.45], [9.03, 9.3, 44.11], [0.88, 0.13, 44.11], [3.6, 9.32, 44.1], [6.31, 0.11, 44.1], [4.95, 7.78, 42.78], [2.22, 10.67, 42.61], [7.69, 11.03, 42.61], [10.39, 7.78, 42.43], [3.6, 0.1, 41.11], [6.32, 9.33, 41.12], [9.03, 0.12, 41.1], [0.88, 9.31, 41.1], [10.39, 10.85, 39.78], [7.66, 7.6, 39.61], [2.26, 7.96, 39.62], [4.96, 10.85, 39.43], [9.03, 9.3, 38.12], [0.88, 0.13, 38.12], [3.6, 9.32, 38.11], [6.31, 0.11, 38.11], [4.95, 7.78, 36.78], [2.22, 10.67, 36.62], [7.69, 11.03, 36.62], [10.39, 7.78, 36.43], [3.6, 0.1, 35.12], [6.32, 9.33, 35.12], [9.03, 0.12, 35.11], [0.88, 9.31, 35.11], [10.39, 10.85, 33.79], [7.66, 7.6, 33.62], [2.26, 7.96, 33.62], [4.96, 10.85, 33.44], [9.03, 9.3, 32.13], [0.88, 0.13, 32.13], [3.6, 9.32, 32.11], [6.31, 0.11, 32.11], [5.01, 7.81, 30.77], [2.17, 10.63, 30.62], [7.64, 11.0, 30.57], [10.43, 7.79, 30.43], [3.7, 12.18, 29.14], [6.32, 9.3, 28.93], [9.14, 0.04, 29.13], [0.9, 9.25, 29.02], [10.29, 10.71, 27.63], [7.93, 7.76, 27.42], [2.47, 8.27, 27.43], [4.62, 10.53, 27.2], [1.25, 6.09, 27.11], [6.64, 5.85, 26.68]], "largest_force_eV_per_A": 0.073}, "notes_on_the_results": {"known_limit": "Our DFT code often warns that a k-mesh, which is shifted off Γ, lacks the crystal's symmetry. For 107 bulk crystals with that warning, the HSE06 gaps were within 0.1 eV of VASP's. Its effect on the slabs is untested. ", "warnings": ["CdGeAs₂'s bare levels, and so the dipole, are those of its partly filled plane, and may be far from a real surface's. So may the line-up, where the crystals hardly bond.", "Alone, the slab of CdGeAs₂ has rearranged, moving an atom of Ge by 1.4 Å. Its bare levels are that slab's, and the work is measured against it."]}, "run_times": ["structure search with the learned potential PET-MAD and D3 (308 atoms): 1,090 s on 16 vCPUs (AMD EPYC).", "r²SCAN+rVV10 potentials and edges of a bulk crystal in our DFT code, 2 runs (8 to 30 atoms): 8 to 14 s each on 16 vCPUs (AMD EPYC, Intel Xeon).", "HSE06 band edges of a bulk crystal in our DFT code (30 atoms): 16 s on 60 vCPUs (AMD EPYC).", "HSE06 band edges of a bulk crystal in our DFT code (8 atoms): 21 s on 16 vCPUs (AMD EPYC).", "r²SCAN+rVV10 relaxation of a slab in our DFT code, 5 runs (128 to 308 atoms): 272 to 3,342 s each on 16 vCPUs (Intel Xeon).", "r²SCAN+rVV10 single point of a slab in our DFT code, 5 runs (128 to 308 atoms): 164 to 850 s each on 16 vCPUs (Intel Xeon)."]}